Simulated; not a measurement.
{"series": "Thermal ALD on TaSi₂(10-12) from TaBr5", "what_changes": "the co-reactant", "about": "These values are gathered from the members' own records, and the series may have further members that aren't given here. A pair of members is compared in the methods that have both. The methods disagree on it if two put it in opposite orders, each by more than any stated margin, and it's otherwise too close to tell if one is within that margin. Signs are counted likewise. A percentage is null where the mean size is within the margin. Agreement between methods doesn't show that they're right.", "quantities": [{"quantity": "the lowest temperature at which the film grows, limited or not, in K", "methods_and_checks": ["Our own mean-field simulations of thermal ALD on one face of the film, every 25 °C from 50 to 650 °C, with rate constants from plane-wave DFT: rev-vdW-DF2's structures and vibrations, and each functional's single points. The model has only the film's own surface and buries free carbon only where a quantity says so, so it can miss the decomposition that ends a real window. It assumes that by-products never return, so that an uphill cycle can run, that a dose of Si or B limits itself, and that just one layer of a compound film can react in a cycle, and mixes freely. It also assumes that H and a co-reactant's own species don't crowd the precursor's, though in DFT's layers they do. Many windows rest on that, so a note gives rev-vdW-DF2's value with shared crowding where it differs. Each cycle has its own list of steps, whose choice can change a carbon-bearing precursor's growth hundreds of times, and decide whether there is any. A full layer can jam, since a step's products need their whole size in it, which can give a false lack of growth. Growth counts as the film's where it's near its composition, the precursor doesn't go on depositing with its residues, and no one foreign solid stays favoured, with over one atom a nm² of its foreign elements on the face, through all the doses (in unlimited growth, the precursor's) of the last cycle, or of most of the last ones where they swing. One usually is after some dose, so a real film may be impure. Growth doesn't count as self-limited where a longer dose of the precursor, or of a co-reactant with Al or Zn, was found to raise the deposit steeply, to several layers. All four functionals put every checked deposition from a halide, a carbonyl or RuO4 too far uphill, by about half of its enthalpy's mean size, so a lack of growth, or etching, may be false even where they agree. This model missed our pass mark against published processes (70% of each outcome right, and temperatures within 50 K, better than guessing their median and 75% in order). So did an earlier version, whose cases guided its changes. It ran at its own doses, on flat faces, and is fitted to no case, but wasn't built blind to any. Growth counted, self-limited or not, at any temperature that the paper tried, unless one foreign solid stayed favoured. The figures are rev-vdW-DF2's. Its new cases are too few for a pass. Of 6 processes that grew the metal, it grew it in 3, but all of those are just old cases with one more dose. In 6 that grew an oxide or a nitride, it grew no metal, but nothing else either. For 7 precursors, its temperatures of decomposition were a mean 219 K from the published ones (42% of the absolute temperature; +162 K with its sign), or 120 K (23%; +40 K) if their carbon can become graphite, against 85 K for guessing their median. Many of the published ones are only upper bounds, and one is disputed. On the old cases, which are no test of the changes, it grew the metal in 19 of the 24 that did (RPBE in 4, and rev-vdW-DF2 in 2 if every adsorbate crowds every other), and wrongly in 3 of the 11 that didn't. It was off by 78 K (16%; +58 K) in 18 lowest reported temperatures of growth, against 47 K for guessing, and by 267 K (50%; +255 K) in 8 of decomposition, or 126 K (24%; +37 K) with graphite, against 86 K. Temperatures outside 50 to 650 °C count as those ends, and without graphite 9 of the 15 precursors didn't decompose below 650 °C. Most of the processes that grew the metal burn the ligands of Ru, Rh or Ir, and none confirms the model's growth from a chloride, or of a silicide or an aluminide. The model also missed our pass mark on published processes for Co, Cu, Ni, Pt, W and four nitrides, with no silicide or aluminide among them. They were listed beforehand, but the model was then changed after runs on closely related cycles, and a few weren't calculated. In rev-vdW-DF2 it grew the metal in 13 of 15 that did (7 if every adsorbate crowds every other, and 4 in RPBE), though two of those were only a Cu precursor's own decomposition. The count stayed at 13 until more of nitrogen's steps were added, which made it 14, but that came after these results had been seen, so the gain is no test. It grew the metal in just 2 of 12 more that had been set aside as poorer tests. It grew a conducting nitride in 2 of 10 that did, and only from 450 °C. Of 28 that gave an oxide, another nitride or nothing, it wrongly grew the conductor in 11 (4 with that crowding), and nothing in 14. With O₂ or O₃ as the only co-reactant, all 12 processes of Co, Cu, Ni and W really gave oxides, but it gave the metal in 7. It was off by a mean 122 K (23% of the absolute temperature; +89 K with its sign) in 11 lowest reported temperatures of growth, most of all on the nitrides, against 79 K for guessing their median. In 11 temperatures of decomposition, many only bounds and none on Cu or Ni, it was off by 264 K (51%; +264 K), or 135 K (26%; +84 K) with graphite, against 66 K. Those figures count as 650 °C the 2 that didn't grow below that, and the 7 that didn't decompose (1 with graphite)."], "members": [{"member": "Si2Cl6 and then H2", "note": "None up to 923 K in rev-vdW-DF2, r²SCAN+rVV10, optB88-vdW and RPBE. "}, {"member": "Si2H6", "note": "None up to 923 K in RPBE. With shared crowding, none. That rate is an upper bound, and the pressure can be several powers of ten off, so any etching, onset or end of growth there is unsure. In rev-vdW-DF2 at 375 to 400 °C a dose converts or removes nearly all of the main solid in the one layer within reach, so with a deeper reach it might go on. Near or below the simulated amounts of Si*, DFT's layers rebuild the face or react, so their saturation is unsure, and a real face may go on reacting.", "rev-vdW-DF2": 498.0, "r²SCAN+rVV10": 623.0, "optB88-vdW": 498.0}, {"member": "Si3H8", "note": "None up to 923 K in RPBE. With shared crowding, 498 K. That rate is an upper bound, and the pressure can be several powers of ten off, so any etching, onset or end of growth there is unsure. In rev-vdW-DF2 at 375 to 400 °C a dose converts or removes nearly all of the main solid in the one layer within reach, so with a deeper reach it might go on. Near or below the simulated amounts of Si*, DFT's layers rebuild the face or react, so their saturation is unsure, and a real face may go on reacting.", "rev-vdW-DF2": 473.0, "r²SCAN+rVV10": 623.0, "optB88-vdW": 498.0}, {"member": "SiCl4 and then H2", "note": "None up to 923 K in rev-vdW-DF2, r²SCAN+rVV10, optB88-vdW and RPBE. "}, {"member": "SiH2Cl2", "note": "None up to 923 K in r²SCAN+rVV10, optB88-vdW and RPBE. With shared crowding, none. That rate is an upper bound, and the pressure can be several powers of ten off, so any etching, onset or end of growth there is unsure. In rev-vdW-DF2 at 350 to 400 °C a dose converts or removes nearly all of the main solid in the one layer within reach, so with a deeper reach it might go on. Near or below the simulated amounts of SiCl*, DFT's layers rebuild the face or react, so their saturation is unsure, and a real face may go on reacting.", "rev-vdW-DF2": 523.0}, {"member": "SiH2I2", "note": "None up to 923 K in r²SCAN+rVV10 and RPBE. With shared crowding, 548 K. That rate is an upper bound, and the pressure can be several powers of ten off, so any etching, onset or end of growth there is unsure. In rev-vdW-DF2 at 350 to 400 °C a dose converts or removes nearly all of the main solid in the one layer within reach, so with a deeper reach it might go on.", "rev-vdW-DF2": 523.0, "optB88-vdW": 523.0}, {"member": "SiH3CH3", "note": "None up to 923 K in rev-vdW-DF2, r²SCAN+rVV10, optB88-vdW and RPBE. The cycles already deposit from 548 K in rev-vdW-DF2 (solid SiC), 623 K in r²SCAN+rVV10 (solid SiC) and 548 K in optB88-vdW (solid SiC), and only the favouring of that solid keeps this from counting. How much of it would form wasn't calculated. In rev-vdW-DF2 at 400 °C a dose converts or removes nearly all of the main solid in the one layer within reach, so with a deeper reach it might go on. Near or below the simulated amounts of Si*, DFT's layers rebuild the face or react, so their saturation is unsure, and a real face may go on reacting."}, {"member": "SiH3Cl", "note": "None up to 923 K in RPBE. With shared crowding, none. That rate is an upper bound, and the pressure can be several powers of ten off, so any etching, onset or end of growth there is unsure. Such swings need the model's uniform layer, and may not be real. In rev-vdW-DF2 at 375 to 400 °C a dose converts or removes nearly all of the main solid in the one layer within reach, so with a deeper reach it might go on. Near or below the simulated amounts of Si* and SiCl*, DFT's layers rebuild the face or react, so their saturation is unsure, and a real face may go on reacting.", "rev-vdW-DF2": 498.0, "r²SCAN+rVV10": 623.0, "optB88-vdW": 498.0}, {"member": "SiH3N(CH3)2", "note": "None up to 923 K in rev-vdW-DF2, r²SCAN+rVV10, optB88-vdW and RPBE. With shared crowding, 648 K. The cycles already deposit from 523 K in rev-vdW-DF2 (solid SiC), 598 K in r²SCAN+rVV10 (solid SiC) and 523 K in optB88-vdW (solid Si3N4), and only the favouring of that solid keeps this from counting. How much of it would form wasn't calculated. That rate is an upper bound, and the pressure can be several powers of ten off, so any etching, onset or end of growth there is unsure. In rev-vdW-DF2 at 400 °C a dose converts or removes nearly all of the main solid in the one layer within reach, so with a deeper reach it might go on. Near or below the simulated amounts of N* and Si*, DFT's layers rebuild the face or react, so their saturation is unsure, and a real face may go on reacting."}, {"member": "SiH4", "note": "None up to 923 K in RPBE. With shared crowding, none. That rate is an upper bound, and the pressure can be several powers of ten off, so any etching, onset or end of growth there is unsure. In rev-vdW-DF2 at 375 to 400 °C a dose converts or removes nearly all of the main solid in the one layer within reach, so with a deeper reach it might go on. Near or below the simulated amounts of Si*, DFT's layers rebuild the face or react, so their saturation is unsure, and a real face may go on reacting.", "rev-vdW-DF2": 498.0, "r²SCAN+rVV10": 623.0, "optB88-vdW": 498.0}, {"member": "SiH4 and then H2", "note": "None up to 923 K in RPBE. With shared crowding, none. That rate is an upper bound, and the pressure can be several powers of ten off, so any etching, onset or end of growth there is unsure. In rev-vdW-DF2 at 375 to 400 °C a dose converts or removes nearly all of the main solid in the one layer within reach, so with a deeper reach it might go on. Near or below the simulated amounts of Si*, DFT's layers rebuild the face or react, so their saturation is unsure, and a real face may go on reacting.", "rev-vdW-DF2": 498.0, "r²SCAN+rVV10": 623.0, "optB88-vdW": 498.0}, {"member": "SiHCl3 and then H2", "note": "None up to 923 K in rev-vdW-DF2, r²SCAN+rVV10, optB88-vdW and RPBE. In rev-vdW-DF2 at 400 °C a dose converts or removes nearly all of the main solid in the one layer within reach, so with a deeper reach it might go on. Near or below the simulated amounts of Cl*, DFT's layers rebuild the face or react, so their saturation is unsure, and a real face may go on reacting."}], "agreement": {"margin": 25.0, "all methods": {"on_each_member's_sign": {"agree": 6, "disagree": 0}, "on_each_pair's_order": {"agree": 0, "disagree": 0, "too_close_to_tell": 15}}, "optB88-vdW against rev-vdW-DF2": {"on_each_member's_sign": {"agree": 6, "disagree": 0}, "on_each_pair's_order": {"agree": 0, "disagree": 0, "too_close_to_tell": 15}, "mean_difference": 4.17, "mean_absolute_difference_as_percent_of_the_mean_size": 0.8, "mean_absolute_difference_in_changes_between_members_as_percent_of_their_mean_size": null}, "r²SCAN+rVV10 against rev-vdW-DF2": {"on_each_member's_sign": {"agree": 5, "disagree": 0}, "on_each_pair's_order": {"agree": 0, "disagree": 0, "too_close_to_tell": 10}, "mean_difference": 130.0, "mean_absolute_difference_as_percent_of_the_mean_size": 26.4, "mean_absolute_difference_in_changes_between_members_as_percent_of_their_mean_size": null}}}, {"quantity": "the width of the film's window of self-limited growth up to 400 °C, in K (25 for each temperature in it)", "methods_and_checks": ["Our own mean-field simulations of thermal ALD on one face of the film, every 25 °C from 50 to 650 °C, with rate constants from plane-wave DFT: rev-vdW-DF2's structures and vibrations, and each functional's single points. The model has only the film's own surface and buries free carbon only where a quantity says so, so it can miss the decomposition that ends a real window. It assumes that by-products never return, so that an uphill cycle can run, that a dose of Si or B limits itself, and that just one layer of a compound film can react in a cycle, and mixes freely. It also assumes that H and a co-reactant's own species don't crowd the precursor's, though in DFT's layers they do. Many windows rest on that, so a note gives rev-vdW-DF2's value with shared crowding where it differs. Each cycle has its own list of steps, whose choice can change a carbon-bearing precursor's growth hundreds of times, and decide whether there is any. A full layer can jam, since a step's products need their whole size in it, which can give a false lack of growth. Growth counts as the film's where it's near its composition, the precursor doesn't go on depositing with its residues, and no one foreign solid stays favoured, with over one atom a nm² of its foreign elements on the face, through all the doses (in unlimited growth, the precursor's) of the last cycle, or of most of the last ones where they swing. One usually is after some dose, so a real film may be impure. Growth doesn't count as self-limited where a longer dose of the precursor, or of a co-reactant with Al or Zn, was found to raise the deposit steeply, to several layers. All four functionals put every checked deposition from a halide, a carbonyl or RuO4 too far uphill, by about half of its enthalpy's mean size, so a lack of growth, or etching, may be false even where they agree. This model missed our pass mark against published processes (70% of each outcome right, and temperatures within 50 K, better than guessing their median and 75% in order). So did an earlier version, whose cases guided its changes. It ran at its own doses, on flat faces, and is fitted to no case, but wasn't built blind to any. Growth counted, self-limited or not, at any temperature that the paper tried, unless one foreign solid stayed favoured. The figures are rev-vdW-DF2's. Its new cases are too few for a pass. Of 6 processes that grew the metal, it grew it in 3, but all of those are just old cases with one more dose. In 6 that grew an oxide or a nitride, it grew no metal, but nothing else either. For 7 precursors, its temperatures of decomposition were a mean 219 K from the published ones (42% of the absolute temperature; +162 K with its sign), or 120 K (23%; +40 K) if their carbon can become graphite, against 85 K for guessing their median. Many of the published ones are only upper bounds, and one is disputed. On the old cases, which are no test of the changes, it grew the metal in 19 of the 24 that did (RPBE in 4, and rev-vdW-DF2 in 2 if every adsorbate crowds every other), and wrongly in 3 of the 11 that didn't. It was off by 78 K (16%; +58 K) in 18 lowest reported temperatures of growth, against 47 K for guessing, and by 267 K (50%; +255 K) in 8 of decomposition, or 126 K (24%; +37 K) with graphite, against 86 K. Temperatures outside 50 to 650 °C count as those ends, and without graphite 9 of the 15 precursors didn't decompose below 650 °C. Most of the processes that grew the metal burn the ligands of Ru, Rh or Ir, and none confirms the model's growth from a chloride, or of a silicide or an aluminide. The model also missed our pass mark on published processes for Co, Cu, Ni, Pt, W and four nitrides, with no silicide or aluminide among them. They were listed beforehand, but the model was then changed after runs on closely related cycles, and a few weren't calculated. In rev-vdW-DF2 it grew the metal in 13 of 15 that did (7 if every adsorbate crowds every other, and 4 in RPBE), though two of those were only a Cu precursor's own decomposition. The count stayed at 13 until more of nitrogen's steps were added, which made it 14, but that came after these results had been seen, so the gain is no test. It grew the metal in just 2 of 12 more that had been set aside as poorer tests. It grew a conducting nitride in 2 of 10 that did, and only from 450 °C. Of 28 that gave an oxide, another nitride or nothing, it wrongly grew the conductor in 11 (4 with that crowding), and nothing in 14. With O₂ or O₃ as the only co-reactant, all 12 processes of Co, Cu, Ni and W really gave oxides, but it gave the metal in 7. It was off by a mean 122 K (23% of the absolute temperature; +89 K with its sign) in 11 lowest reported temperatures of growth, most of all on the nitrides, against 79 K for guessing their median. In 11 temperatures of decomposition, many only bounds and none on Cu or Ni, it was off by 264 K (51%; +264 K), or 135 K (26%; +84 K) with graphite, against 66 K. Those figures count as 650 °C the 2 that didn't grow below that, and the 7 that didn't decompose (1 with graphite)."], "members": [{"member": "Si2Cl6 and then H2", "rev-vdW-DF2": 0.0, "r²SCAN+rVV10": 0.0, "optB88-vdW": 0.0, "RPBE": 0.0}, {"member": "Si2H6", "note": "With shared crowding, 0 K. That rate is an upper bound, and the pressure can be several powers of ten off, so any etching, onset or end of growth there is unsure. In rev-vdW-DF2 at 375 to 400 °C a dose converts or removes nearly all of the main solid in the one layer within reach, so with a deeper reach it might go on. Near or below the simulated amounts of Si*, DFT's layers rebuild the face or react, so their saturation is unsure, and a real face may go on reacting.", "RPBE": 0.0}, {"member": "Si3H8", "note": "That rate is an upper bound, and the pressure can be several powers of ten off, so any etching, onset or end of growth there is unsure. In rev-vdW-DF2 at 375 to 400 °C a dose converts or removes nearly all of the main solid in the one layer within reach, so with a deeper reach it might go on. Near or below the simulated amounts of Si*, DFT's layers rebuild the face or react, so their saturation is unsure, and a real face may go on reacting.", "RPBE": 0.0}, {"member": "SiCl4 and then H2", "rev-vdW-DF2": 0.0, "r²SCAN+rVV10": 0.0, "optB88-vdW": 0.0, "RPBE": 0.0}, {"member": "SiH2Cl2", "note": "With shared crowding, 0 K. That rate is an upper bound, and the pressure can be several powers of ten off, so any etching, onset or end of growth there is unsure. In rev-vdW-DF2 at 350 to 400 °C a dose converts or removes nearly all of the main solid in the one layer within reach, so with a deeper reach it might go on. Near or below the simulated amounts of SiCl*, DFT's layers rebuild the face or react, so their saturation is unsure, and a real face may go on reacting.", "r²SCAN+rVV10": 0.0, "optB88-vdW": 0.0, "RPBE": 0.0}, {"member": "SiH2I2", "note": "With shared crowding, 125 K. That rate is an upper bound, and the pressure can be several powers of ten off, so any etching, onset or end of growth there is unsure. In rev-vdW-DF2 at 350 to 400 °C a dose converts or removes nearly all of the main solid in the one layer within reach, so with a deeper reach it might go on.", "r²SCAN+rVV10": 0.0, "RPBE": 0.0}, {"member": "SiH3CH3", "note": "In rev-vdW-DF2 at 400 °C a dose converts or removes nearly all of the main solid in the one layer within reach, so with a deeper reach it might go on. Near or below the simulated amounts of Si*, DFT's layers rebuild the face or react, so their saturation is unsure, and a real face may go on reacting.", "rev-vdW-DF2": 0.0, "r²SCAN+rVV10": 0.0, "optB88-vdW": 0.0, "RPBE": 0.0}, {"member": "SiH3Cl", "note": "With shared crowding, 0 K. That rate is an upper bound, and the pressure can be several powers of ten off, so any etching, onset or end of growth there is unsure. Such swings need the model's uniform layer, and may not be real. In rev-vdW-DF2 at 375 to 400 °C a dose converts or removes nearly all of the main solid in the one layer within reach, so with a deeper reach it might go on. Near or below the simulated amounts of Si* and SiCl*, DFT's layers rebuild the face or react, so their saturation is unsure, and a real face may go on reacting.", "RPBE": 0.0}, {"member": "SiH3N(CH3)2", "note": "With shared crowding, 25 K. That rate is an upper bound, and the pressure can be several powers of ten off, so any etching, onset or end of growth there is unsure. In rev-vdW-DF2 at 400 °C a dose converts or removes nearly all of the main solid in the one layer within reach, so with a deeper reach it might go on. Near or below the simulated amounts of N* and Si*, DFT's layers rebuild the face or react, so their saturation is unsure, and a real face may go on reacting.", "rev-vdW-DF2": 0.0, "r²SCAN+rVV10": 0.0, "optB88-vdW": 0.0, "RPBE": 0.0}, {"member": "SiH4", "note": "With shared crowding, 0 K. That rate is an upper bound, and the pressure can be several powers of ten off, so any etching, onset or end of growth there is unsure. In rev-vdW-DF2 at 375 to 400 °C a dose converts or removes nearly all of the main solid in the one layer within reach, so with a deeper reach it might go on. Near or below the simulated amounts of Si*, DFT's layers rebuild the face or react, so their saturation is unsure, and a real face may go on reacting.", "RPBE": 0.0}, {"member": "SiH4 and then H2", "note": "With shared crowding, 0 K. That rate is an upper bound, and the pressure can be several powers of ten off, so any etching, onset or end of growth there is unsure. In rev-vdW-DF2 at 375 to 400 °C a dose converts or removes nearly all of the main solid in the one layer within reach, so with a deeper reach it might go on. Near or below the simulated amounts of Si*, DFT's layers rebuild the face or react, so their saturation is unsure, and a real face may go on reacting.", "RPBE": 0.0}, {"member": "SiHCl3 and then H2", "note": "In rev-vdW-DF2 at 400 °C a dose converts or removes nearly all of the main solid in the one layer within reach, so with a deeper reach it might go on. Near or below the simulated amounts of Cl*, DFT's layers rebuild the face or react, so their saturation is unsure, and a real face may go on reacting.", "rev-vdW-DF2": 0.0, "r²SCAN+rVV10": 0.0, "optB88-vdW": 0.0, "RPBE": 0.0}]}]}